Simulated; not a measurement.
{"what": "One Ar atom of 25 eV hits α-quartz SiO₂(0001) with 9.7 geminal silanols per nm², after adding 5.6 HCl per nm², along the normal, as an ion from a plasma would", "aimed_at": "a point 0.1 Å from the highest Si atom", "series": "Other records change one of the energy, the projectile, the angle, the aim and the surface.", "method": "Born–Oppenheimer dynamics on r²SCAN forces from plane-wave PAW DFT in VASP, at a cutoff of 400 eV, with the PAW files Si_GW, O_GW_new, H_GW, Cl_h and Ar_GW, the Γ point, Gaussian smearing of 0.08 eV and no dipole correction. Our script moved the atoms by velocity Verlet, with a varying time step. The slab was relaxed in r²SCAN, to forces of 0.04 eV/Å, and starts at rest, with no thermal or zero-point motion. The Ar arrives as a neutral atom with 25 eV far from the surface, and stands for an ion that has been neutralised on its way in. The atoms at the slab's back are on weak springs, with friction and a mass of at least 16 daltons, so that they take up the shock as a deep solid would. Atoms over 4.8 Å to the side of the first contact have a weaker friction, which takes up what would have spread sideways, unless the projectile has touched them or they're off their sites. Spin-polarised states are tried as atoms come loose. They're also tried every 70 steps while a bond is broken. From 167 fs on, up to 32 more trials come every four steps while a recoil of B, C, N, O, S, Se, Mo or W that has been torn from its bonds has no moment, or has come back with a high spin (when a lower one is tried), and up to 20 of them every ten steps while a bond is broken and there's no spin. A torn recoil counts as loose. If a trial's state is lower, and the atom or group that gains the moment is loose, that gets the difference back as motion, having been pulled back by too high a state. Otherwise the difference is lost. Whatever comes clear of the slab is taken out of the cell, and its energy is corrected for the rest of its way by calculating it and the slab apart. The run ends 60 fs after the last atom had 1 eV or was on its way out, or at a limit of time or steps. It goes on for up to 510 fs after the hardest collision while a halogen, or a projectile heavier than He, is driven in and most of the energy is potential, since it may then rebound. If a bond has changed, an atom other than H is over 2 Å from its place, or the slab has gained or lost an atom, it's then relaxed with its back held, which is a sudden quench.", "surface": "The slab was cut from the bulk crystal, with five planes of Si. Its lowest layers are held at the bulk's places, and their cut bonds are capped with OH. Its top was annealed with the learned potential PET-MAD-S 1.6, and r²SCAN+rVV10 then chose among several forms. The modified layer is the lowest of 10,174 structures that a search on learned potentials tried, of which r²SCAN+rVV10 in our DFT code relaxed and ranked the best. It needn't be the form that a plasma leaves. The cell is Si₃₅Cl₈O₈₄H₃₆, over 144 Å², and 13.4 Å thick. Here only 49 atoms count as its back, and the rest are free. Before the impact, as judged by distance, 2 of the cell's 8 Cl atoms are already bonded to the host (as 2 SiCl), and these molecules or ions lie loose on it: 3 HCl, 3 Cl and 2 H₃O.", "known_errors": "This is one trajectory, and no yield or mean. The first collision changes smoothly with the aim and the energy, but what leaves and what damage stays can change wholly with a shift of a few tenths of an Å, as a real surface's vibrations would bring. The surface is undamaged, where one under a plasma is soon disordered. The electrons stay in their ground state, so an ion's neutralisation energy and any heating of the electrons are left out. Along the part of its path that lies no more than 1 Å outside the slab, Lindhard and Scharff's formula puts the projectile's loss to them at 1.8 eV (7% of its energy), which is only a rough guide for so slow an atom, and ignores the slab's gap, which should lessen it. The usual cells' sizes and frictions were tested with the learned potential NEP89 and a ZBL repulsion, on 780 impacts of Ar at 25 to 75 eV on 13 surfaces, against cells of about 800 to 1,500 atoms, which for the amorphous ones were wider but no deeper. The projectile's fate was the same in 97%, and the energy that it kept differed by a mean 0.4% of the impact's. Where either cell lost an atom off its top, both lost as many in about 70%. The counts of broken bonds differed by 28% of their mean. This sort of impact hasn't been checked against measurements.", "doubts": ["Some of these results are doubtful; see the notes after them."], "depths": "Depths count down from the host's top, which is the highest atom of its own elements in the slab at rest, outside any loose molecule, and are negative above that. Bonds are judged by distance.", "first_atoms_near_the_line_of_flight_in_r²SCAN": [{"atom": "Cl", "depth_Å": -0.55, "off_the_line_by_Å": 1.22, "bonded_to": "1 Si", "its_shortest_bond_Å": 2.04, "Bader_charge_e": -0.76}, {"atom": "Si", "depth_Å": 1.14, "off_the_line_by_Å": 0.1, "bonded_to": "1 Cl and 3 O", "its_shortest_bond_Å": 1.61, "Bader_charge_e": 3.16}, {"atom": "O", "depth_Å": 0.7, "off_the_line_by_Å": 1.53, "bonded_to": "1 Si and 1 H", "its_shortest_bond_Å": 1.0, "Bader_charge_e": -1.52}, {"atom": "O", "depth_Å": 1.69, "off_the_line_by_Å": 1.42, "bonded_to": "2 Si", "its_shortest_bond_Å": 1.61, "Bader_charge_e": -1.61}], "outcome_in_r²SCAN": "The Ar is reflected, and keeps 0.59 eV (2.4% of its energy). Nothing else leaves within 561 fs. No bond is left broken or new.", "the_trajectory_in_r²SCAN": {"fs": 561, "steps": 400, "the_projectile's_greatest_depth_Å": -0.39, "its_closest_approaches_Å": {"Cl": 1.87, "H": 1.77, "O": 1.9, "Si": 2.15}, "what_came_clear": [{"what": "Ar", "through": "the top", "clear_after_fs": 312, "kinetic_energy_far_away_eV": 0.59, "degrees_from_the_normal": 14, "turned_by_degrees": 166, "cost_of_the_rest_of_its_way_when_taken_out_eV": 0.03}], "greatest_kinetic_energy_of_one_of_the_slab's_atoms_eV": {"Si": {"in_the_trajectory": 1.73, "from_a_head-on_collision_of_two_free_atoms": 24.24}, "O": {"in_the_trajectory": 4.73, "from_a_head-on_collision_of_two_free_atoms": 20.42}, "H": {"in_the_trajectory": 0.52, "from_a_head-on_collision_of_two_free_atoms": 2.4}, "Cl": {"in_the_trajectory": 9.59, "from_a_head-on_collision_of_two_free_atoms": 24.91}}, "where_the_energy_is_at_the_end_eV": {"the_motion_of_all_that_left": 0.59, "the_motion_of_all_that_stayed": 3.38, "potential_energy": 4.95, "taken_up_by_friction": 16.84, "lost_by_the_total's_error": -0.76}, "some_steps": {"columns": ["fs", "the projectile's depth, Å", "its kinetic energy, eV", "its nearest atom, Å", "the slab's kinetic energy, eV", "the potential energy, eV"], "rows": [[1.2, -4.02, 25.01, "Cl 3.68", 0.0, -0.01], [7.1, -3.37, 24.9, "Cl 3.07", 0.0, 0.08], [13.0, -2.72, 24.05, "Cl 2.50", 0.01, 0.9], [19.0, -2.1, 20.16, "Cl 2.03", 0.38, 4.42], [24.1, -1.64, 14.71, "Cl 1.87", 2.67, 7.6], [26.9, -1.43, 12.78, "Cl 1.92", 5.03, 7.15], [35.9, -0.89, 9.41, "O 1.97", 10.18, 5.3], [47.9, -0.52, 4.48, "H 1.84", 12.85, 7.51], [94.4, -0.68, 0.67, "O 2.67", 8.68, 15.15], [170.9, -1.71, 0.28, "Cl 2.95", 9.59, 11.5], [212.0, -2.12, 0.35, "H 2.73", 8.24, 10.96], [289.3, -3.27, 0.62, "H 3.22", 6.36, 8.77], [329.4, null, null, null, 5.52, 8.0], [532.6, null, null, null, 3.65, 5.16]]}}, "the_hardest_collision": {"about": "The step with the greatest force on the projectile, before anything had left. Its potential energy counts from the slab at rest and the projectile far away, and is a single point in each method on r²SCAN's structures.", "fs": 24.1, "depth_Å": -1.64, "nearest_atom": "Cl", "distance_Å": 1.87, "r²SCAN_force_eV_per_Å": 21.7, "the_projectile's_kinetic_energy_eV": 14.71, "potential_energy_eV": {"r²SCAN": 7.6, "r²SCAN+rVV10": 7.47, "PBEsol": 7.06, "RPBE": 7.79}, "the_methods'_spread": "0.73 eV, which is 3% of the impact's energy"}, "starting_structure": {"about": "36 atoms at and beneath the first contact, relaxed in r²SCAN. All places are in Cartesian Å, with x and y from the aim, and z from the host's top. The line of flight crosses x = y = 0 at z = -1.14.", "cell": [[6.439, 11.153, 0.0], [-12.878, 0.0, 0.0], [0.0, 0.0, 27.4]], "r²SCAN_gap_on_these_k-points_eV": 5.69, "atoms": ["H -4.17 -0.29 2.64", "H -4.36 0.69 1.32", "H -4.42 -2.17 0.87", "H -0.47 -3.98 0.68", "Cl -1.07 0.58 0.55", "Cl 2.61 3.74 0.52", "H -1.22 3.08 0.17", "O 0.01 -3.64 -0.11", "O -4.38 0.51 -0.23", "H 2.50 -0.66 -0.25", "O 3.46 -0.44 -0.29", "H 0.47 -2.11 -0.32", "H -4.57 -0.47 -0.34", "H 4.06 1.09 -0.37", "O -0.65 3.49 -0.51", "O 0.86 -1.27 -0.70", "O 4.51 1.90 -0.73", "Si -0.09 -0.03 -1.14", "Si 0.74 -4.68 -1.14", "Si 3.61 3.18 -1.14", "Si 4.33 -1.47 -1.21", "O 0.96 1.05 -1.69", "O -3.59 2.55 -1.69", "O 2.02 -3.91 -1.75", "O -2.64 -2.40 -1.77", "O -1.19 -0.30 -2.30", "O 2.56 2.96 -2.36", "O 3.47 -1.90 -2.50", "Si 1.50 1.90 -2.95", "Si -2.21 -1.39 -2.95", "Si 2.39 -2.99 -3.02", "O -3.50 -0.65 -3.60", "O 1.10 -2.25 -3.63", "O 0.25 2.64 -3.66", "O 2.21 0.97 -4.06", "O -1.47 -2.19 -4.15"]}, "notes_on_the_results": {"doubts": ["The total energy rose by up to 0.76 eV (3% of the impact's energy).", "The run reached its limit of steps at 561 fs, so more might yet have happened."]}, "run_times": ["r²SCAN relaxation in VASP, 2 runs (163 atoms): 2,064 to 3,649 s each on 32 vCPUs (AMD EPYC).", "single points of a free atom or molecule in VASP, in several spin states (r²SCAN) (1 atoms): 32 s on 16 vCPUs (AMD EPYC).", "a leg of a r²SCAN trajectory in VASP, 6 runs (164 atoms): 3,193 to 7,461 s each on 32 vCPUs (AMD EPYC).", "single points in VASP (r²SCAN, r²SCAN+rVV10, PBEsol, RPBE), 2 runs (163 to 164 atoms): 344 to 479 s each on 32 vCPUs (Intel Xeon).", "single points of a free atom or molecule in VASP, in several spin states (r²SCAN, r²SCAN+rVV10, PBEsol, RPBE) (1 atoms): 54 s on 16 vCPUs (AMD EPYC).", "r²SCAN single point in VASP, with Bader's charges by critic2 (163 atoms): 293 s on 32 vCPUs (AMD EPYC)."]}